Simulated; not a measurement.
{"solid": "CuCl", "about": "A crystal that was tested as a rival to conductors in their atomic layer deposition. It may be unstable, or no solid at these temperatures. It was relaxed from 3 structures of databases, of which the lowest goes on, with no shaking. No other forms were searched, so this needn't be the lowest or the usual one.", "method": "Plane-wave PAW DFT, with no Hubbard U or spin–orbit coupling. rev-vdW-DF2 made the structures, and the other functionals are single points on those. Each energy had a search for lower electronic states, and is extrapolated to no smearing. optB88-vdW is close kin to rev-vdW-DF2, so their agreement shows little, and RPBE has no dispersion, which leaves layered and molecular crystals strained or unbound. Every functional's thermal terms come from rev-vdW-DF2's harmonic phonons (by phonopy), at a fixed volume, with no electronic, magnetic or configurational entropy. Melting, sublimation and other changes of phase are ignored.", "lab_check": "This sort of solid hasn't been checked against measurements here.", "formation_in_eV_an_atom": {"from": "solid Cu and Cl₂ as an ideal gas at 1 bar", "static_energy": {"rev-vdW-DF2": -0.499, "r²SCAN+rVV10": -0.582, "optB88-vdW": -0.563, "RPBE": -0.335}, "agreement_on_that": "The methods agree on the sign, and range over 0.25 eV an atom, or 50% of their mean.", "enthalpy_at_298_K": {"rev-vdW-DF2": -0.491, "r²SCAN+rVV10": -0.574, "optB88-vdW": -0.555, "RPBE": -0.327}, "free_energy_at_200_°C": {"rev-vdW-DF2": -0.357, "r²SCAN+rVV10": -0.44, "optB88-vdW": -0.421, "RPBE": -0.193}, "free_energy_at_300_°C": {"rev-vdW-DF2": -0.33, "r²SCAN+rVV10": -0.413, "optB88-vdW": -0.394, "RPBE": -0.166}, "free_energy_at_400_°C": {"rev-vdW-DF2": -0.304, "r²SCAN+rVV10": -0.387, "optB88-vdW": -0.368, "RPBE": -0.14}}, "in_rev-vdW-DF2": {"space_group": "F-43m (216)", "begun_in": "R3m", "volume_in_Å³_an_atom": 19.49, "shortest_distances_in_Å": {"Cl–Cu": 2.331}, "structure": {"cell": {"a_Å": 3.806, "b_Å": 3.806, "c_Å": 3.806, "alpha": 60.0, "beta": 60.0, "gamma": 60.0}, "fractional_positions": "Cu 0.0085 0.0085 0.0085; Cl 0.7585 0.7585 0.7585"}, "other_forms": [{"space_group": "P6_3mc (186)", "higher_by_eV_an_atom": 0.001}, {"space_group": "Pa-3 (205)", "higher_by_eV_an_atom": 0.012}], "phonons": {"atoms_in_the_supercell": 26, "highest_in_cm⁻¹_with_no_LO–TO_splitting": 250, "zero_point_energy_in_eV_an_atom": 0.025, "entropy_at_298_K_in_J/K_a_mole_of_formula_units": 88.9}}, "Kohn–Sham_gap_in_eV_on_the_k-mesh,_which_can_miss_the_band_edges_or_a_crossing": {"rev-vdW-DF2": 0.54, "r²SCAN+rVV10": 0.87, "optB88-vdW": 0.6, "RPBE": 0.71}, "doubts": ["Some of these results are doubtful; see the notes after them."], "notes_on_the_results": {"doubts": ["2.8% of its modes are imaginary, down to 27i cm⁻¹, so either this structure would distort or the supercell or its k-mesh is too small. They count as 50 cm⁻¹, which makes its entropy doubtful."]}, "run_times": ["rev-vdW-DF2 relaxation of a crystal, 3 runs (2 to 16 atoms): 5 to 6 s each on 16 vCPUs (AMD EPYC).", "rev-vdW-DF2 single point, with a search for lower electronic states, 3 runs (2 to 16 atoms): 6 to 12 s each on 16 vCPUs (AMD EPYC).", "r²SCAN+rVV10 single point, with a search for lower electronic states (2 atoms): 6 s on 16 vCPUs (AMD EPYC).", "optB88-vdW single point, with a search for lower electronic states (2 atoms): 6 s on 16 vCPUs (AMD EPYC).", "RPBE single point, with a search for lower electronic states (2 atoms): 5 s on 16 vCPUs (AMD EPYC).", "rev-vdW-DF2 forces for phonopy's finite displacements, in the DFT code (26 atoms): 12 s on 16 vCPUs (AMD EPYC)."]}